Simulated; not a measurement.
{"material": "I4/mmm Ba₂ZrS₄(001) on I-42m Zr₃GeO₈(001)", "family": "junctions of semiconductors and insulators", "design": {"substrate": "Zr3GeO8", "film": "Ba2ZrS4", "fit": 1}, "method": "One abrupt interface between two stoichiometric slabs in vacuum, at 0 K, with the film strained to the substrate. Indices are on the axes of each space group's standard setting. Each crystal was relaxed beforehand in r²SCAN+rVV10 in VASP. The learned potential PET-MAD ranked its faces and endings, and with D3 chose the arrangement, and but for magnetic metals and some other magnets set the film's thinning and inner displacements and each slab's far face, which DFT holds as they are. r²SCAN+rVV10 in our DFT code (PAW, 480 eV, dipole correction) relaxed up to 6 Å on each side of the interface, and the same atoms of each slab alone, for up to three pairs of endings. The values are those of the pair with the highest work of separation less the cost of its two cuts, which is the potential's less what the bare slabs gain in DFT. Band edges are those of the unstrained bulk crystals in HSE06, plus any spin–orbit shift from r²SCAN in VASP, lined up by the atoms' potentials in each slab's middle, and followed to the interface along any field there.", "check_against_measurements": {"summary": "The valence offsets were compared with published measurements on 103 pairs, whatever face was measured, and the conduction offsets on 40, many of them derived from measured gaps. They were 0.91 and 0.93 eV off (root mean square). Half of the valence offsets were within 0.38 eV, but 19 missed by over 1 eV, and the worst by 3.9 eV. Sorted afterwards, those with a face that is said to be made neutral by a partly filled plane, or with a warning of a field, did no better than predicting no change, and those with a gap of over 6 eV were about 1.2 eV off. The work and the dipole are unchecked. About a fifth of the library was added after this comparison: most of its magnets, ordered alloys and semimetals, every crystal of over 24 atoms, and those with Pr, Nd or a noble gas.", "properties": {"valence offset": {"bar": "missed, with a mean error in a change of 0.92 eV, against a bar of 0.35 and 1.76 for predicting no change", "least_change_taken_as_resolved": "0.95 eV"}, "conduction offset": {"bar": "missed, with a mean error in a change of 0.70 eV, against a bar of 0.35 and 1.42 for predicting no change", "least_change_taken_as_resolved": "0.95 eV"}}}, "known_limit": "Our DFT code often warns that a k-mesh, which is shifted off Γ, lacks the crystal's symmetry. For 107 bulk crystals with that warning, the HSE06 gaps were within 0.1 eV of VASP's. Its effect on the slabs is untested.", "warnings": ["Nothing tests how far the two crystals would react in time, or whether this interface could be grown. Other faces, endings or oxygen contents can give very different values."], "substrate": {"formula": "Zr3GeO8", "space_group": "I-42m", "lattice_lengths_A": [5.009, 5.009, 10.454], "face": "(001)", "cells_in_the_ending": 1, "outer_planes_before_relaxing": "O₂, ZrGe at 0.9 Å, O₂ at 1.9 Å, O₂ at 2.6 Å", "on_the_relaxed_bare_face": "each element's outermost atom lies at a depth of 0.0 Å for O, 0.7 Å for Ge and 0.9 Å for Zr", "hse06_gap_eV": 5.72, "r2scan_rvv10_gap_without_spin_orbit_coupling_eV": 4.58, "spin_orbit_coupling_included": true, "bare_ionisation_energy_eV": 8.66, "bare_electron_affinity_eV": 2.94}, "film": {"formula": "Ba2ZrS4", "space_group": "I4/mmm", "lattice_lengths_A": [4.958, 4.958, 15.764], "face": "(001)", "cells_in_the_ending": 1, "outer_planes_before_relaxing": "S, Ba at 0.3 Å, ZrS₂ at 2.6 Å", "on_the_relaxed_bare_face": "each element's outermost atom lies at a depth of 0.0 Å for S, 0.4 Å for Ba and 2.5 Å for Zr", "note": "The lattice lengths are the unstrained crystal's, and the bare levels the strained film's.", "hse06_gap_eV": 1.36, "r2scan_rvv10_gap_without_spin_orbit_coupling_eV": 0.9, "spin_orbit_coupling_included": true, "bare_ionisation_energy_eV": 5.03, "bare_electron_affinity_eV": 3.67}, "fit": "1 cell of Ba₂ZrS₄(001) on 1 of Zr₃GeO₈(001), with [100] along [100], in 25.1 Å² and 69 atoms; the film is strained by +1.0% and +1.0% in the plane and −0.3% along its normal", "values": {"valence_offset_eV": 2.22, "conduction_offset_eV": -2.14, "work_of_separation_J_per_m2": 0.9, "shortest_distance_across_A": 2.75, "interface_dipole_eV": -1.41, "alignment": "straddling (type I), with the lower conduction edge in Ba₂ZrS₄ and the higher valence edge in Ba₂ZrS₄"}, "standard_errors": {}, "definitions": {"valence_offset_eV": "The film's valence edge less the substrate's.", "conduction_offset_eV": "The film's conduction edge less the substrate's.", "work_of_separation_J_per_m2": "The energy to part the interface into two relaxed slabs, with the film still strained.", "shortest_distance_across_A": "The shortest distance between an atom of the substrate and one of the film.", "interface_dipole_eV": "How far joining raises the film's levels against the substrate's, from where a common vacuum level puts them."}, "search": ["the learned potential PET-MAD, with D3's dispersion, relaxed 32 placings of 2 pairs of endings, and has a work of separation of 0.96 J/m² for this one", "Zr₃GeO₈ ends, before relaxing and in one cell of its face, in O₂, ZrGe at 0.9 Å, O₂ at 1.9 Å, O₂ at 2.6 Å", "Ba₂ZrS₄ ends, before relaxing and in one cell of its face, in S, Ba at 0.3 Å, ZrS₂ at 2.6 Å"], "other_endings": ["in the same DFT with Zr₃GeO₈ ending in O₂, Zr₂ at 1.0 Å, O₂ at 1.9 Å, O₂ at 2.6 Å, which ranks 0.10 J/m² behind: valence offset +2.13 eV, conduction offset −2.22 eV, dipole −1.66 eV and work of separation 0.80 J/m², with a bare ionisation energy of 8.82 eV for Zr₃GeO₈ and S–Zr nearest across (its joined cell's furthest atom, of Zr, moved 0.44 Å)"], "bonding": "shortest distance across 2.75 Å (S–Zr, the film's atom first); contacts within 1.17 times their covalent radii and 0.7 Å of both atoms' shortest: S–Zr 4.0 per nm² at 2.75 Å, Ba–O 8.0 per nm² at 2.77–2.78 Å, Ba–Ge 4.0 per nm² at 3.28 Å", "structure": {"cell_A": [[5.009, 0.0, 0.0], [0.0, 5.009, 0.0], [0.0, 0.0, 56.0]], "symbols": "O O Zr Zr O O O O Zr Ge O O O O Zr Zr O O O O Zr Ge O O O O Zr Zr O O O O Zr Ge O O O O Zr Zr O O O O Zr Ge O O S Ba Zr S S Ba S S Ba Zr S S Ba S S Ba Zr S S Ba S", "substrate_atoms": 48, "positions_from_the_learned_potential_A": [[1.16, 1.18, 6.57], [3.84, 3.85, 6.57], [5.0, 2.51, 7.53], [2.5, 0.01, 7.52], [3.5, 1.51, 8.42], [1.5, 3.51, 8.42], [1.07, 1.08, 9.24], [3.94, 3.93, 9.24], [2.5, 2.51, 10.13], [5.01, 0.0, 10.15], [1.08, 3.93, 11.07], [3.93, 1.08, 11.07], [3.49, 3.49, 11.81], [1.52, 1.52, 11.81], [2.5, 0.0, 12.76], [0.0, 2.5, 12.76], [0.99, 4.02, 13.71], [4.02, 0.99, 13.71], [3.57, 3.57, 14.44], [1.44, 1.44, 14.44], [0.0, 0.0, 15.37], [2.5, 2.5, 15.37], [3.57, 1.44, 16.31], [1.44, 3.57, 16.31], [0.99, 0.99, 17.04], [4.02, 4.02, 17.04], [0.0, 2.5, 17.99], [2.5, 0.0, 17.99], [3.49, 1.52, 18.94], [1.52, 3.49, 18.94], [1.07, 1.07, 19.66], [3.94, 3.94, 19.66], [2.5, 2.5, 20.6], [0.0, 0.0, 20.6], [1.07, 3.94, 21.54], [3.94, 1.06, 21.54], [3.48, 3.48, 22.29], [1.53, 1.53, 22.29], [2.51, 0.0, 23.21], [0.0, 2.51, 23.21], [1.02, 4.0, 24.17], [3.99, 1.02, 24.17], [3.65, 3.64, 24.96], [1.37, 1.37, 24.98], [5.01, 5.0, 25.88], [2.51, 2.51, 25.75], [3.56, 1.47, 26.71], [1.47, 3.56, 26.71], [4.88, 4.9, 49.43], [2.4, 2.4, 48.98], [4.9, 4.91, 46.91], [4.9, 2.4, 46.87], [2.39, 4.91, 46.87], [2.39, 2.4, 44.66], [4.89, 4.91, 44.3], [2.39, 2.4, 41.59], [4.9, 4.91, 41.24], [2.39, 2.4, 39.02], [2.4, 4.91, 39.02], [4.89, 2.4, 39.02], [4.9, 4.91, 36.8], [2.39, 2.4, 36.45], [4.89, 4.91, 33.73], [2.39, 2.4, 33.38], [4.9, 4.91, 31.15], [4.9, 2.4, 31.2], [2.39, 4.9, 31.2], [2.4, 2.41, 29.03], [4.89, 4.89, 28.63]], "relaxed_positions_A": [[1.16, 1.18, 6.57], [3.84, 3.85, 6.57], [5.0, 2.51, 7.53], [2.5, 0.01, 7.52], [3.5, 1.51, 8.42], [1.5, 3.51, 8.42], [1.07, 1.08, 9.24], [3.94, 3.93, 9.24], [2.5, 2.51, 10.13], [5.01, 0.0, 10.15], [1.08, 3.93, 11.07], [3.93, 1.08, 11.07], [3.49, 3.49, 11.81], [1.52, 1.52, 11.81], [2.5, 0.0, 12.76], [0.0, 2.5, 12.76], [0.99, 4.02, 13.71], [4.02, 0.99, 13.71], [3.57, 3.57, 14.44], [1.44, 1.44, 14.44], [0.0, 0.0, 15.37], [2.5, 2.5, 15.37], [3.57, 1.44, 16.31], [1.44, 3.57, 16.31], [0.99, 0.99, 17.04], [4.02, 4.02, 17.04], [0.0, 2.5, 17.99], [2.5, 0.0, 17.99], [3.49, 1.52, 18.94], [1.52, 3.49, 18.94], [1.07, 1.07, 19.66], [3.94, 3.94, 19.66], [2.5, 2.5, 20.6], [0.0, 0.0, 20.6], [1.07, 3.94, 21.53], [3.94, 1.07, 21.53], [3.48, 3.48, 22.28], [1.53, 1.53, 22.29], [2.5, -0.0, 23.22], [-0.0, 2.5, 23.22], [1.01, 3.99, 24.16], [3.99, 1.01, 24.16], [3.63, 3.63, 24.95], [1.37, 1.37, 24.96], [5.0, 5.0, 25.89], [2.5, 2.5, 25.75], [3.55, 1.46, 26.69], [1.45, 3.55, 26.69], [4.91, 4.92, 49.46], [2.43, 2.42, 49.02], [4.93, 4.92, 46.94], [4.93, 2.42, 46.9], [2.42, 4.92, 46.9], [2.42, 2.42, 44.69], [4.92, 4.92, 44.33], [2.41, 2.42, 41.62], [4.92, 4.92, 41.27], [2.41, 2.42, 39.05], [2.42, 4.92, 39.05], [4.92, 2.42, 39.05], [4.92, 4.92, 36.83], [2.41, 2.42, 36.48], [4.92, 4.92, 33.76], [2.42, 2.42, 33.41], [4.92, 4.93, 31.2], [4.92, 2.42, 31.22], [2.42, 4.93, 31.22], [2.43, 2.44, 29.03], [4.92, 4.92, 28.64]], "largest_force_eV_per_A": 0.016}, "run_times": ["structure search with the learned potential PET-MAD and D3 (69 atoms): 261 s on 16 vCPUs (AMD EPYC).", "r²SCAN+rVV10 potentials and edges of a bulk crystal in our DFT code, 2 runs (7 to 12 atoms): 7 to 9 s each on 16 vCPUs (AMD EPYC, Intel Xeon).", "HSE06 band edges of a bulk crystal in our DFT code, 2 runs (7 to 12 atoms): 10 to 13 s each on 16 vCPUs (AMD EPYC).", "r²SCAN+rVV10 relaxation of a slab in our DFT code, 5 runs (21 to 69 atoms): 27 to 859 s each on 16 vCPUs (AMD EPYC, Intel Xeon).", "r²SCAN+rVV10 single point of a slab in our DFT code, 5 runs (21 to 69 atoms): 15 to 212 s each on 16 vCPUs (AMD EPYC, Intel Xeon)."]}